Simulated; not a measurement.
{"subject": "Diffusion of Sb along the (10-12)[1-210] symmetric tilt boundary of Ru (hcp)", "series": ["Solutes and the host's own atoms diffusing along the (10-12)[1-210] symmetric tilt boundary of Ru (hcp), in which the moving element changes", "Diffusion of Sb along grain boundaries of Ru (hcp), in which the boundary changes", "Diffusion of Sb along the (10-12)[1-210] symmetric tilt boundary of metals, in which the host changes"], "method": "Plane-wave PAW r²SCAN, at a cutoff of 450 eV, with no spin–orbit coupling, zero-point energy, tunnelling or entropy. The periodic cell has 128 sites and one defect, 8.3 Å from its images. Its size is fixed, as are the atoms at its second boundary, 12.7 Å away. The perfect crystal's cell has 96 sites, and meshes that are about as dense. A learned potential proposed the defect's forms and the hops between them, some of several atoms at once, within about 4.5 Å of the boundary. An optimiser of ours then relaxed on r²SCAN's forces the forms that might be lowest, and the forms and saddles of the lowest routes, aiming at 0.03 eV/Å, on 6 k-points and with a Gaussian smearing of 0.25 eV. Those runs had no spin. Hops in which atoms pass from site to site in a ring round the cell were left out. Each relaxed hop was traced from end to end, in steps that move no atom by more than about 1 Å, so a short one may have no points but its ends and its top. No frequencies were calculated. Each energy is a single point on 36 k-points, with a search for lower electronic states, extrapolated from a smearing of 0.15 eV. There the program solves a few k-points and interpolates to the rest, and the search's trials take a coarser mesh. The other methods are such single points on r²SCAN's deciding structures, on 36 k-points, scaled to their own volume of Ru: PBEsol (360 eV, lengths × 0.9954) and RPBE (360 eV, lengths × 1.0116). Lengths, charges and moments are r²SCAN's. A route is a chain of hops that carries Sb on without end, at least partly along the named direction, and its migration barrier is its highest point over that defect's lowest form. A guest and its vacancy or extra atom travel together, within about half the cell's width, so routes on which they part are left out. Each activation energy counts from the lowest state in its own cell, so where the boundary binds the mover it can have a higher one than the crystal and still carry more. An activation energy adds the cost of forming that defect from the lowest state of Sb in the same cell, with the host's atoms taken from or given to the perfect crystal.", "known_errors": "In random cases without a gap, a second search, twice as hard and on another potential, changed the easiest direction's value by 0.03 eV on average (2% of the mean value), and by over 0.1 eV in 4 of 32, and the other direction's by 0.02 eV on average (1% of the mean value), and by over 0.1 eV in 3 of 32. In tests, mostly of metals' grain boundaries, a new search in a cell of about twice the area changed the easiest direction's value by 0.15 eV on average (8% of the mean value), and by over 0.1 eV in 7 of 12, and the other direction's by 0.13 eV on average (6% of the mean value), and by over 0.1 eV in 3 of 11. One ordered boundary or interface at 0 K isn't a real one, which is more disordered and has many routes.", "lab_check": "This sort missed its lab check, of activation energies in metals. Differences between guests in one metal were off by 0.41 eV, or 148% of their measured size. Differences between metals' self-diffusion were off by 0.50 eV, or 54% of their measured size. Most guests' measurements are of the triple product, which includes segregation, and were compared with the route's top over the guest in the perfect crystal. The median of three of our higher-energy boundaries stood for a polycrystal. Each was taken in its easiest direction, though a real polycrystal needs the harder ones too.", "clean_boundary": {"method": "r²SCAN", "crystal": "hcp", "disorientation_deg": 84.59, "energy_J_m2": 0.97, "excess_volume_A": 0.09, "work_of_separation_J_m2": 5.69, "roomiest_hole_radius_A": 1.89, "roomiest_hole_radius_in_the_bulk_A": 1.89, "repeat_in_coincidence_cells": 1, "found_by": "A search of 2,447 trials on interatomic potentials, ranked by the learned PET-MAD, varied the grains' slide, the boundary's number of atoms and its repeat, at the crystal's composition. r²SCAN relaxed the lowest candidates, and this is the lowest of those that ended soundly, or the simplest that ties with it."}, "in_the_perfect_crystal": [{"defect": "Sb on a site", "searched": {"PET-MAD": {"starts": 5, "forms": 1}, "r²SCAN": {"forms": 1}}, "forms": [{"form": "A", "Sb": {"neighbours_A": {"Ru": [2.71, 2.71, 2.71, 2.71, 2.71, 2.71, 2.76, 2.76, 2.76, 2.76, 2.77, 2.77]}, "next_atom_beyond_those_A": 3.78, "Voronoi_volume_A3": 14.5, "from_the_nearest_Ru_site_A": 0.0, "Bader_charge_e": 0.44}, "over_the_lowest_form_eV": {"r²SCAN": 0.0}}], "lowest_form_over_the_lowest_state_of_Sb_here_eV": {"r²SCAN": 0.0, "PBEsol": 0.0, "RPBE": 0.0}}, {"defect": "Sb in place of Ru, with one Ru vacancy", "searched": {"PET-MAD": {"starts": 40, "forms": 9, "paths": 30}, "r²SCAN": {"forms": 3, "paths": 3, "further_tops_looked_at": 2}}, "forms": [{"form": "A", "Sb": {"neighbours_A": {"Ru": [2.65, 2.65, 2.68, 2.69, 2.76, 2.76, 2.77, 2.81, 2.81, 2.83, 2.84]}, "next_atom_beyond_those_A": 3.68, "Voronoi_volume_A3": 16.0, "from_the_nearest_Ru_site_A": 0.16, "Bader_charge_e": 0.4}, "emptiest_Ru_site_before_it_was_emptied": {"neighbours_A": {"Ru": [2.64, 2.64, 2.64, 2.64, 2.64, 2.64, 2.7, 2.7, 2.7, 2.7, 2.7, 2.7]}, "next_atom_beyond_those_A": 3.78, "Voronoi_volume_A3": 13.5}, "nearest_atom_to_that_site_now_A": 2.48, "Sb_to_that_A": 2.48, "over_the_lowest_form_eV": {"r²SCAN": 0.0}}, {"form": "B", "Sb": {"neighbours_A": {"Ru": [2.67, 2.67, 2.7, 2.71, 2.71, 2.73, 2.76, 2.76, 2.81, 2.83, 2.9]}, "next_atom_beyond_those_A": 3.68, "Voronoi_volume_A3": 15.9, "from_the_nearest_Ru_site_A": 0.13, "Bader_charge_e": 0.38}, "emptiest_Ru_site_before_it_was_emptied": {"neighbours_A": {"Ru": [2.64, 2.64, 2.64, 2.64, 2.64, 2.64, 2.7, 2.7, 2.7, 2.7, 2.7, 2.7]}, "next_atom_beyond_those_A": 3.78, "Voronoi_volume_A3": 13.5}, "nearest_atom_to_that_site_now_A": 2.57, "Sb_to_that_A": 2.57, "over_the_lowest_form_eV": {"r²SCAN": 0.11}}, {"form": "C", "Sb": {"neighbours_A": {"Ru": [2.71, 2.71, 2.71, 2.71, 2.71, 2.71, 2.76, 2.76, 2.76, 2.76, 2.78, 2.78]}, "next_atom_beyond_those_A": 3.78, "Voronoi_volume_A3": 14.5, "from_the_nearest_Ru_site_A": 0.0, "Bader_charge_e": 0.44}, "emptiest_Ru_site_before_it_was_emptied": {"neighbours_A": {"Ru": [2.64, 2.64, 2.64, 2.64, 2.64, 2.64, 2.7, 2.7, 2.7, 2.7, 2.7, 2.7]}, "next_atom_beyond_those_A": 3.78, "Voronoi_volume_A3": 13.5}, "nearest_atom_to_that_site_now_A": 2.61, "Sb_to_that_A": 4.68, "over_the_lowest_form_eV": {"r²SCAN": 0.66}}], "lowest_form_over_the_lowest_state_of_Sb_here_eV": {"r²SCAN": 2.16, "PBEsol": 2.36, "RPBE": 2.03}, "main_hops": [{"hop": 1, "between_forms": ["B", "B"], "atoms_that_move_A": [["Sb", 2.44]], "Sb_at_the_top": {"neighbours_A": {"Ru": [2.44, 2.5, 2.5, 2.59, 2.9, 2.9, 2.9, 2.91]}, "next_atom_beyond_those_A": 3.49, "Voronoi_volume_A3": 17.7, "Bader_charge_e": 0.51}, "top_over_its_two_ends_eV": {"r²SCAN": [0.94, 0.94]}, "top_over_the_lowest_form_eV": {"r²SCAN": 1.05}}, {"hop": 2, "between_forms": ["B", "B"], "atoms_that_move_A": [["Ru", 2.79]], "Ru_at_the_top": {"neighbours_A": {"Ru": [2.37, 2.49, 2.49, 2.79, 2.79, 2.8, 2.8], "Sb": [2.62]}, "next_atom_beyond_those_A": 3.44, "Voronoi_volume_A3": 17.0, "Bader_charge_e": 0.0}, "top_over_its_two_ends_eV": {"r²SCAN": [2.44, 2.44]}, "top_over_the_lowest_form_eV": {"r²SCAN": 2.55}}, {"hop": 3, "between_forms": ["B", "C"], "atoms_that_move_A": [["Ru", 2.61]], "Ru_at_the_top": {"neighbours_A": {"Ru": [2.38, 2.44, 2.44, 2.56, 2.78, 2.78, 2.85, 2.85]}, "next_atom_beyond_those_A": 3.39, "Voronoi_volume_A3": 16.8, "Bader_charge_e": 0.08}, "top_over_its_two_ends_eV": {"r²SCAN": [2.47, 1.92]}, "top_over_the_lowest_form_eV": {"r²SCAN": 2.58}}], "lowest_route_in_any_direction": {"hops_in_a_repeat": 5, "repeat_A": 2.7, "highest_hop": 3, "migration_barrier_eV": {"r²SCAN": 2.58, "PBEsol": 2.65, "RPBE": 2.37}}}, {"defect": "Sb as an interstitial, or on a site beside an interstitial Ru atom", "not_calculated": "The learned potential put this defect's forms, and any routes that it found, over 1 eV above another's."}], "at_the_boundary": [{"defect": "Sb on a site", "searched": {"PET-MAD": {"starts": 22, "forms": 6}, "r²SCAN": {"forms": 1}}, "forms": [{"form": "A", "Sb": {"height_A": 0.0, "neighbours_A": {"Ru": [2.63, 2.72, 2.72, 2.76, 2.77, 2.77, 2.77, 3.0, 3.0, 3.0, 3.0, 3.0, 3.0]}, "next_atom_beyond_those_A": 3.72, "Voronoi_volume_A3": 15.9, "from_the_nearest_Ru_site_A": 0.02, "Bader_charge_e": 0.39}, "over_the_lowest_form_eV": {"r²SCAN": 0.0}}], "lowest_form_over_the_lowest_state_of_Sb_here_eV": {"r²SCAN": 0.0, "PBEsol": 0.0, "RPBE": 0.0}}, {"defect": "Sb in place of Ru, with one Ru vacancy", "searched": {"PET-MAD": {"starts": 122, "forms": 102, "paths": 342}, "r²SCAN": {"forms": 13, "paths": 14, "further_tops_looked_at": 21}}, "forms": [{"form": "A", "Sb": {"height_A": 0.0, "neighbours_A": {"Ru": [2.71, 2.71, 2.8, 2.8, 2.8, 2.8, 2.9, 2.9, 2.9, 2.9, 3.01, 3.02]}, "next_atom_beyond_those_A": 3.63, "Voronoi_volume_A3": 16.7, "from_the_nearest_Ru_site_A": 0.22, "Bader_charge_e": 0.33}, "emptiest_Ru_site_before_it_was_emptied": {"height_A": 0.0, "neighbours_A": {"Ru": [2.53, 2.53, 2.53, 2.53, 2.59, 2.64, 2.64, 2.64, 2.64, 2.7, 2.7]}, "next_atom_beyond_those_A": 3.55, "Voronoi_volume_A3": 12.9}, "nearest_atom_to_that_site_now_A": 2.37, "Sb_to_that_A": 2.37, "over_the_lowest_form_eV": {"r²SCAN": 0.0}}, {"form": "B", "Sb": {"height_A": 0.0, "neighbours_A": {"Ru": [2.56, 2.56, 2.62, 2.62, 2.63, 2.63, 2.7, 2.7, 2.72, 2.9]}, "next_atom_beyond_those_A": 3.51, "Voronoi_volume_A3": 14.6, "from_the_nearest_Ru_site_A": 0.1, "Bader_charge_e": 0.41}, "emptiest_Ru_site_before_it_was_emptied": {"height_A": 0.0, "neighbours_A": {"Ru": [2.53, 2.53, 2.53, 2.53, 2.59, 2.64, 2.64, 2.64, 2.64, 2.7, 2.7]}, "next_atom_beyond_those_A": 3.55, "Voronoi_volume_A3": 12.9}, "nearest_atom_to_that_site_now_A": 2.42, "Sb_to_that_A": 2.62, "over_the_lowest_form_eV": {"r²SCAN": 0.24}}, {"form": "C", "Sb": {"height_A": 1.74, "neighbours_A": {"Ru": [2.54, 2.61, 2.68, 2.76, 2.78, 2.81, 2.82, 2.87, 2.88, 2.9, 2.97]}, "next_atom_beyond_those_A": 3.62, "Voronoi_volume_A3": 16.3, "from_the_nearest_Ru_site_A": 0.25, "Bader_charge_e": 0.37}, "emptiest_Ru_site_before_it_was_emptied": {"height_A": 0.0, "neighbours_A": {"Ru": [2.53, 2.53, 2.53, 2.53, 2.59, 2.64, 2.64, 2.64, 2.64, 2.7, 2.7]}, "next_atom_beyond_those_A": 3.55, "Voronoi_volume_A3": 12.9}, "nearest_atom_to_that_site_now_A": 2.29, "Sb_to_that_A": 2.29, "over_the_lowest_form_eV": {"r²SCAN": 0.36}}, {"form": "D", "Sb": {"height_A": 0.04, "neighbours_A": {"Ru": [2.61, 2.71, 2.73, 2.74, 2.78, 2.8, 2.83, 2.96, 2.97, 2.97, 2.98, 3.01]}, "next_atom_beyond_those_A": 3.67, "Voronoi_volume_A3": 16.5, "from_the_nearest_Ru_site_A": 0.05, "Bader_charge_e": 0.36}, "emptiest_Ru_site_before_it_was_emptied": {"height_A": 1.95, "neighbours_A": {"Ru": [2.53, 2.53, 2.59, 2.6, 2.6, 2.67, 2.67, 2.7, 2.7, 2.81, 2.93, 2.93]}, "next_atom_beyond_those_A": 3.66, "Voronoi_volume_A3": 13.6}, "nearest_atom_to_that_site_now_A": 2.4, "Sb_to_that_A": 2.88, "over_the_lowest_form_eV": {"r²SCAN": 0.91}}, {"form": "E", "Sb": {"height_A": 1.97, "neighbours_A": {"Ru": [2.52, 2.59, 2.62, 2.64, 2.64, 2.72, 2.81, 2.83, 2.99, 3.04, 3.04]}, "next_atom_beyond_those_A": 3.53, "Voronoi_volume_A3": 15.6, "from_the_nearest_Ru_site_A": 0.11, "Bader_charge_e": 0.37}, "emptiest_Ru_site_before_it_was_emptied": {"height_A": 1.95, "neighbours_A": {"Ru": [2.53, 2.53, 2.59, 2.6, 2.6, 2.67, 2.67, 2.7, 2.7, 2.81, 2.93, 2.93]}, "next_atom_beyond_those_A": 3.66, "Voronoi_volume_A3": 13.6}, "nearest_atom_to_that_site_now_A": 2.41, "Sb_to_that_A": 2.65, "over_the_lowest_form_eV": {"r²SCAN": 0.93}}, {"form": "F", "Sb": {"height_A": 1.93, "neighbours_A": {"Ru": [2.59, 2.6, 2.63, 2.63, 2.69, 2.73, 2.77, 2.79, 2.8, 2.98, 2.98]}, "next_atom_beyond_those_A": 3.56, "Voronoi_volume_A3": 15.6, "from_the_nearest_Ru_site_A": 0.1, "Bader_charge_e": 0.4}, "emptiest_Ru_site_before_it_was_emptied": {"height_A": 0.0, "neighbours_A": {"Ru": [2.59, 2.67, 2.67, 2.67, 2.67, 2.7, 2.7, 2.93, 2.93, 2.93, 2.93, 2.94, 2.94]}, "next_atom_beyond_those_A": 3.74, "Voronoi_volume_A3": 14.8}, "nearest_atom_to_that_site_now_A": 2.56, "Sb_to_that_A": 2.85, "over_the_lowest_form_eV": {"r²SCAN": 1.62}}], "lowest_form_over_the_lowest_state_of_Sb_here_eV": {"r²SCAN": 0.87, "PBEsol": 1.01, "RPBE": 0.85}, "main_hops": [{"hop": 1, "between_forms": ["D", "F"], "atoms_that_move_A": [["Sb", 2.8]], "Sb_at_the_top": {"height_A": 1.06, "neighbours_A": {"Ru": [2.48, 2.48, 2.51, 2.66, 2.77, 2.77, 2.8]}, "next_atom_beyond_those_A": 3.24, "Voronoi_volume_A3": 18.1, "Bader_charge_e": 0.46}, "top_over_its_two_ends_eV": {"r²SCAN": [1.14, 0.43]}, "top_over_the_lowest_form_eV": {"r²SCAN": 2.05}}, {"hop": 2, "between_forms": ["B", "B"], "atoms_that_move_A": [["Sb", 2.53]], "Sb_at_the_top": {"height_A": 0.0, "neighbours_A": {"Ru": [2.37, 2.37, 2.5, 2.5, 2.84, 2.85]}, "next_atom_beyond_those_A": 3.34, "Voronoi_volume_A3": 16.9, "Bader_charge_e": 0.49}, "top_over_its_two_ends_eV": {"r²SCAN": [2.04, 2.04]}, "top_over_the_lowest_form_eV": {"r²SCAN": 2.28}}, {"hop": 3, "between_forms": ["one that isn't listed", "B"], "atoms_that_move_A": [["Ru", 2.47]], "Ru_at_the_top": {"height_A": 1.0, "neighbours_A": {"Ru": [2.33, 2.52, 2.61, 2.8, 2.9, 2.98], "Sb": [2.53]}, "next_atom_beyond_those_A": 3.05, "Voronoi_volume_A3": 17.0, "Bader_charge_e": -0.04}, "top_over_the_lowest_form_eV": {"r²SCAN": 2.48}}, {"hop": 4, "between_forms": ["E", "C"], "atoms_that_move_A": [["Ru", 2.41]], "Ru_at_the_top": {"height_A": 0.87, "neighbours_A": {"Ru": [2.4, 2.54, 2.56], "Sb": [2.48]}, "next_atom_beyond_those_A": 2.83, "Voronoi_volume_A3": 17.1, "Bader_charge_e": -0.07}, "top_over_its_two_ends_eV": {"r²SCAN": [1.65, 2.21]}, "top_over_the_lowest_form_eV": {"r²SCAN": 2.57}}, {"hop": 5, "between_forms": ["one that isn't listed", "one that isn't listed"], "atoms_that_move_A": [["Ru", 2.9]], "Ru_at_the_top": {"height_A": 0.75, "neighbours_A": {"Ru": [2.36, 2.55, 2.58, 2.74, 2.81, 3.06], "Sb": [2.61]}, "next_atom_beyond_those_A": 3.3, "Voronoi_volume_A3": 18.0, "Bader_charge_e": -0.02}, "top_over_the_lowest_form_eV": {"r²SCAN": 2.94}}, {"hop": 6, "between_forms": ["C", "F"], "atoms_that_move_A": [["Ru", 2.54]], "Ru_at_the_top": {"height_A": 0.08, "neighbours_A": {"Ru": [2.39, 2.46, 2.48, 2.79, 2.93, 2.99], "Sb": [2.57]}, "next_atom_beyond_those_A": 3.21, "Voronoi_volume_A3": 17.8, "Bader_charge_e": -0.02}, "top_over_its_two_ends_eV": {"r²SCAN": [2.68, 1.42]}, "top_over_the_lowest_form_eV": {"r²SCAN": 3.04}}], "lowest_route_along_[1-210]": {"hops_in_a_repeat": 8, "repeat_A": {"[1-210]": 2.7, "[10-1-1]": 0.0}, "highest_hop": 4, "migration_barrier_eV": {"r²SCAN": 2.57, "PBEsol": 2.66, "RPBE": 2.36}}, "lowest_route_along_[10-1-1]": {"hops_in_a_repeat": 11, "repeat_A": {"[1-210]": 0.0, "[10-1-1]": 6.33}, "highest_hop": 6, "migration_barrier_eV": {"r²SCAN": 3.04, "PBEsol": 3.2, "RPBE": 2.81}}}, {"defect": "Sb as an interstitial, or on a site beside an interstitial Ru atom", "not_calculated": "The learned potential put this defect's forms, and any routes that it found, over 1 eV above another's."}], "result": {"in the perfect crystal": {"carried_in_r²SCAN_by": "Sb in place of Ru, with one Ru vacancy", "activation_energy_eV": {"r²SCAN": 4.74, "PBEsol": 5.01, "RPBE": 4.4}}, "along [1-210]": {"carried_in_r²SCAN_by": "Sb in place of Ru, with one Ru vacancy", "activation_energy_eV": {"r²SCAN": 3.44, "PBEsol": 3.67, "RPBE": 3.21}}, "along [10-1-1]": {"carried_in_r²SCAN_by": "Sb in place of Ru, with one Ru vacancy", "activation_energy_eV": {"r²SCAN": 3.91, "PBEsol": 4.21, "RPBE": 3.66}}, "segregation_energy_eV_negative_if_bound": {"r²SCAN": -0.37, "PBEsol": -0.42, "RPBE": -0.38}, "easiest_top_over_the_lowest_state_in_the_perfect_crystal_eV": {"r²SCAN": 3.07, "PBEsol": 3.25, "RPBE": 2.83}, "easiest_direction_less_the_perfect_crystal_eV": {"r²SCAN": -1.3, "PBEsol": -1.34, "RPBE": -1.18}, "agreement": "The methods agree on the sign. In r²SCAN, PBEsol and RPBE the activation energy is lower along the boundary. They span 0.16 eV, or 12% of the largest.", "with_the_segregation_energy_counted": {"about": "That difference plus the segregation energy is the change in the activation energy of the flux of Sb, while it's dilute and in equilibrium with the perfect crystal. A strongly bound one soon fills its sites, and then gains less.", "easiest_direction_less_the_perfect_crystal_eV": {"r²SCAN": -1.67, "PBEsol": -1.76, "RPBE": -1.56}, "agreement": "The methods agree on the sign. In r²SCAN, PBEsol and RPBE that flux has a lower activation energy along the boundary. They span 0.20 eV, or 11% of the largest."}, "log10_rates": {"about": "The common logarithm of (kT/h) exp(−E/kT), per second, with that activation energy as E. The prefactor is assumed, and entropies and correlation are left out, so it may be off by a few powers of ten.", "at_100_C": {"easiest direction": {"r²SCAN": -33.6, "PBEsol": -36.7, "RPBE": -30.5, "spread": 6.2}, "perfect crystal": {"r²SCAN": -51.1, "PBEsol": -54.8, "RPBE": -46.5, "spread": 8.3}}, "at_400_C": {"easiest direction": {"r²SCAN": -12.6, "PBEsol": -14.3, "RPBE": -10.9, "spread": 3.4}, "perfect crystal": {"r²SCAN": -22.3, "PBEsol": -24.4, "RPBE": -19.8, "spread": 4.6}}}}, "structures": {"of": "Sb in place of Ru, with one Ru vacancy, at the boundary, relaxed in r²SCAN", "cell_A": [[5.4082, 6.3328, 0.0], [-5.4082, 6.3328, 0.0], [0.0, 0.0, 25.3881]], "boundary_at_z_A": 12.69, "symbols": "Ru Ru Ru Ru Ru Ru Ru Ru Ru Ru Ru Ru Ru Ru Ru Ru Ru Ru Ru Ru Ru Ru Ru Ru Ru Ru Ru Ru Ru Ru Ru Ru Ru Ru Ru Ru Ru Ru Ru Ru Ru Ru Ru Ru Ru Ru Ru Ru Ru Ru Ru Ru Ru Ru Ru Ru Ru Ru Ru Ru Ru Ru Ru Ru Ru Ru Ru Ru Ru Ru Ru Ru Ru Ru Ru Ru Ru Ru Ru Ru Ru Ru Ru Ru Ru Ru Ru Ru Ru Ru Ru Ru Ru Ru Ru Ru Ru Ru Ru Ru Ru Ru Ru Ru Ru Ru Ru Ru Ru Ru Ru Ru Ru Ru Ru Ru Ru Ru Ru Ru Ru Ru Ru Ru Ru Ru Sb", "lowest_form_A": [[-2.7, 10.18, 0.0], [-2.7, 7.59, 0.0], [-1.35, 12.03, 1.31], [-1.35, 9.3, 1.95], [-1.35, 9.3, 23.44], [-1.35, 12.03, 24.08], [0.0, 3.85, 0.0], [0.0, 1.26, 0.0], [1.35, 5.7, 1.31], [1.35, 2.97, 1.95], [1.35, 2.97, 23.44], [1.35, 5.7, 24.08], [0.0, 10.18, 0.0], [0.0, 7.59, 0.0], [1.35, 12.03, 1.31], [1.35, 9.3, 1.95], [1.35, 9.3, 23.44], [1.35, 12.03, 24.08], [2.7, 10.18, 0.0], [2.7, 7.59, 0.0], [4.06, 12.03, 1.31], [4.06, 9.3, 1.95], [4.06, 9.3, 23.44], [4.06, 12.03, 24.08], [-2.7, 7.3, 2.93], [-2.7, 11.05, 3.45], [-1.35, 9.06, 4.54], [-1.35, 6.48, 5.03], [-2.7, 10.78, 6.09], [-2.7, 8.19, 6.64], [-1.34, 12.52, 7.66], [-1.35, 9.93, 8.18], [-2.7, 7.93, 9.29], [-2.7, 11.69, 9.72], [-1.38, 9.64, 10.78], [-1.36, 6.99, 11.39], [-1.36, 6.98, 14.0], [-1.38, 9.64, 14.61], [-2.7, 11.69, 15.67], [-2.7, 7.93, 16.1], [-1.35, 9.93, 17.21], [-1.34, 12.52, 17.73], [-2.7, 8.19, 18.75], [-2.7, 10.78, 19.29], [-1.35, 6.48, 20.36], [-1.35, 9.06, 20.85], [-2.7, 11.05, 21.94], [-2.7, 7.3, 22.46], [0.0, 0.97, 2.92], [0.0, 4.72, 3.45], [1.35, 2.73, 4.54], [1.35, 0.14, 5.03], [0.0, 4.46, 6.08], [0.0, 1.86, 6.63], [1.34, 6.19, 7.66], [1.35, 3.6, 8.18], [0.01, 1.6, 9.26], [0.0, 5.36, 9.81], [1.38, 3.31, 10.78], [1.37, 0.65, 11.39], [-0.03, 2.46, 12.7], [0.0, 5.04, 12.69], [1.37, 0.65, 14.0], [1.38, 3.31, 14.61], [0.0, 5.35, 15.58], [0.01, 1.6, 16.12], [1.35, 3.6, 17.2], [1.34, 6.19, 17.73], [0.0, 1.86, 18.76], [0.0, 4.46, 19.3], [1.35, 0.14, 20.36], [1.35, 2.73, 20.85], [0.0, 4.72, 21.94], [0.0, 0.97, 22.46], [0.0, 7.3, 2.92], [0.0, 11.05, 3.45], [1.35, 9.07, 4.53], [1.35, 6.48, 5.02], [0.0, 10.79, 6.08], [0.0, 8.19, 6.63], [1.35, 12.52, 7.67], [1.35, 9.93, 8.17], [-0.01, 7.93, 9.26], [0.0, 11.69, 9.81], [1.36, 9.7, 10.74], [1.36, 7.02, 11.32], [0.03, 8.8, 12.7], [0.0, 11.37, 12.69], [1.36, 7.02, 14.06], [1.36, 9.7, 14.65], [0.0, 11.69, 15.58], [-0.01, 7.93, 16.12], [1.35, 9.92, 17.22], [1.35, 12.52, 17.72], [0.0, 8.19, 18.76], [0.0, 10.79, 19.3], [1.35, 6.48, 20.37], [1.35, 9.07, 20.86], [0.0, 11.05, 21.94], [0.0, 7.3, 22.46], [2.7, 7.3, 2.92], [2.7, 11.05, 3.45], [4.06, 9.07, 4.53], [4.06, 6.48, 5.02], [2.7, 10.79, 6.09], [2.7, 8.19, 6.62], [4.06, 12.52, 7.67], [4.06, 9.93, 8.17], [2.7, 7.92, 9.24], [2.71, 11.69, 9.79], [4.05, 9.7, 10.74], [4.06, 7.03, 11.32], [2.7, 8.83, 12.69], [2.71, 11.43, 12.69], [4.06, 7.02, 14.07], [4.05, 9.7, 14.65], [2.7, 11.69, 15.6], [2.71, 7.92, 16.15], [4.06, 9.93, 17.22], [4.06, 12.52, 17.72], [2.7, 8.19, 18.77], [2.7, 10.79, 19.3], [4.06, 6.48, 20.37], [4.06, 9.07, 20.86], [2.7, 11.05, 21.94], [2.7, 7.3, 22.47], [-2.7, 11.19, 12.69]], "top_of_the_easiest_route_A": [[-2.7, 10.18, 0.0], [-2.7, 7.59, 0.0], [-1.35, 12.03, 1.31], [-1.35, 9.3, 1.95], [-1.35, 9.3, 23.44], [-1.35, 12.03, 24.08], [0.0, 3.85, 0.0], [0.0, 1.26, 0.0], [1.35, 5.7, 1.31], [1.35, 2.97, 1.95], [1.35, 2.97, 23.44], [1.35, 5.7, 24.08], [0.0, 10.18, 0.0], [0.0, 7.59, 0.0], [1.35, 12.03, 1.31], [1.35, 9.3, 1.95], [1.35, 9.3, 23.44], [1.35, 12.03, 24.08], [2.7, 10.18, 0.0], [2.7, 7.59, 0.0], [4.06, 12.03, 1.31], [4.06, 9.3, 1.95], [4.06, 9.3, 23.44], [4.06, 12.03, 24.08], [-2.7, 7.31, 2.93], [-2.7, 11.06, 3.45], [-1.35, 9.07, 4.53], [-1.35, 6.47, 5.04], [-2.72, 10.8, 6.06], [-2.7, 8.2, 6.63], [-1.34, 12.53, 7.7], [-1.35, 9.94, 8.08], [-2.74, 7.91, 9.29], [-2.78, 11.66, 9.77], [-1.4, 6.95, 11.43], [-3.35, 9.26, 11.82], [-2.71, 11.46, 12.95], [-1.36, 6.98, 14.02], [-1.43, 9.64, 14.58], [-2.72, 11.66, 15.61], [-2.71, 7.93, 16.12], [-1.35, 9.93, 17.18], [-1.35, 12.51, 17.71], [-2.71, 8.2, 18.76], [-2.7, 10.79, 19.29], [-1.36, 6.47, 20.36], [-1.36, 9.06, 20.85], [-2.71, 11.06, 21.94], [-2.7, 7.3, 22.47], [0.0, 0.97, 2.92], [0.0, 4.73, 3.45], [1.35, 2.73, 4.54], [1.36, 0.14, 5.02], [0.01, 4.46, 6.09], [0.01, 1.86, 6.63], [1.34, 6.16, 7.69], [1.36, 3.61, 8.19], [0.02, 1.65, 9.31], [0.04, 5.31, 9.83], [1.35, 0.52, 11.44], [-0.14, 2.45, 12.67], [0.02, 5.05, 12.72], [1.38, 0.69, 14.01], [1.38, 3.33, 14.54], [-0.02, 5.35, 15.6], [0.01, 1.6, 16.14], [1.35, 3.6, 17.19], [1.34, 6.18, 17.71], [-0.0, 1.87, 18.77], [0.0, 4.46, 19.31], [1.35, 0.14, 20.36], [1.35, 2.73, 20.85], [0.0, 4.72, 21.94], [-0.0, 0.97, 22.46], [0.0, 7.31, 2.93], [0.0, 11.06, 3.44], [1.36, 9.06, 4.54], [1.35, 6.47, 5.03], [0.02, 10.8, 6.06], [0.01, 8.19, 6.62], [1.39, 12.53, 7.65], [1.36, 9.92, 8.15], [0.05, 7.87, 9.24], [0.08, 11.77, 9.72], [1.46, 9.69, 10.73], [1.37, 6.89, 11.43], [0.05, 8.79, 12.72], [0.01, 11.43, 12.88], [1.35, 7.0, 14.04], [1.36, 9.69, 14.68], [-0.0, 11.68, 15.59], [-0.01, 7.92, 16.14], [1.34, 9.93, 17.23], [1.34, 12.52, 17.72], [-0.01, 8.2, 18.77], [-0.01, 10.8, 19.3], [1.35, 6.47, 20.36], [1.35, 9.06, 20.86], [-0.0, 11.06, 21.94], [-0.0, 7.3, 22.47], [2.71, 7.31, 2.92], [2.71, 11.06, 3.44], [4.06, 9.06, 4.54], [4.06, 6.47, 5.04], [2.7, 10.79, 6.08], [2.71, 8.19, 6.63], [4.07, 12.53, 7.71], [4.07, 9.92, 8.17], [2.7, 7.91, 9.27], [2.69, 11.69, 9.77], [4.04, 9.71, 10.74], [4.03, 6.9, 11.42], [2.65, 8.8, 12.7], [2.71, 11.4, 12.77], [4.06, 7.03, 14.05], [4.03, 9.68, 14.65], [2.7, 11.69, 15.62], [2.71, 7.93, 16.18], [4.05, 9.93, 17.23], [4.05, 12.52, 17.72], [2.7, 8.19, 18.77], [2.7, 10.8, 19.32], [4.05, 6.48, 20.36], [4.06, 9.07, 20.86], [2.7, 11.05, 21.94], [2.7, 7.3, 22.46], [-1.19, 9.76, 10.7]]}, "run_times": ["search for forms and paths on the learned potential PET-MAD, 14 runs (95 to 128 atoms): 2 to 2,599 s each on 8 vCPUs (AMD EPYC, Intel Xeon).", "search for forms and paths on the learned potential PET-MAD, 2 runs (127 to 129 atoms): 1,046 to 5,022 s each on 16 vCPUs (Intel Xeon).", "force constants on the learned potential PET-MAD, from which DFT's optimiser starts, 11 runs (127 to 128 atoms): 37 to 216 s each on 8 vCPUs (AMD EPYC, Intel Xeon).", "r²SCAN relaxations of forms, paths and saddles in the DFT code, 14 runs (127 to 128 atoms): 11 to 214 s each on one H100.", "r²SCAN single point, with a search for lower electronic states, in the DFT code, 13 runs (127 to 128 atoms): 42 to 70 s each on one H100.", "PBEsol stresses of the perfect crystal, for its lattice, in the DFT code (2 atoms): 13 s on 16 vCPUs (AMD EPYC).", "PBEsol single point, with a search for lower electronic states, in the DFT code, 4 runs (127 to 128 atoms): 20 to 32 s each on one H100.", "RPBE stresses of the perfect crystal, for its lattice, in the DFT code (2 atoms): 13 s on 16 vCPUs (AMD EPYC).", "RPBE single point, with a search for lower electronic states, in the DFT code, 4 runs (127 to 128 atoms): 21 to 25 s each on one H100.", "r²SCAN single point, with a search for lower electronic states, in the DFT code (128 atoms): 682 s on 16 vCPUs (AMD EPYC).", "PBEsol single point, with a search for lower electronic states, in the DFT code (128 atoms): 284 s on 16 vCPUs (AMD EPYC).", "RPBE single point, with a search for lower electronic states, in the DFT code (128 atoms): 331 s on 16 vCPUs (AMD EPYC).", "r²SCAN relaxations of forms, paths and saddles in the DFT code, 8 runs (95 to 96 atoms): 162 to 848 s each on 8 vCPUs (AMD EPYC 9755).", "r²SCAN single point, with a search for lower electronic states, in the DFT code, 8 runs (95 to 96 atoms): 676 to 1,462 s each on 8 vCPUs (AMD EPYC, AMD EPYC 9755).", "PBEsol single point, with a search for lower electronic states, in the DFT code, 5 runs (95 to 96 atoms): 238 to 662 s each on 8 vCPUs (AMD EPYC, AMD EPYC 9755).", "RPBE single point, with a search for lower electronic states, in the DFT code, 5 runs (95 to 96 atoms): 251 to 647 s each on 8 vCPUs (AMD EPYC, AMD EPYC 9755)."]}